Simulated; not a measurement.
{"property": "nucleation of a metal on a surface: a small cluster, flat against heaped", "metal": "Nb", "atoms": 4, "substrate": "Pt(111)", "series": ["Nb clusters on Pt(111), by the number of atoms", "Clusters of 4 atoms on Pt(111), by the metal", "Clusters of 4 Nb atoms, by the substrate"], "slab": "The slab was cut from the bulk crystal, and its lowest 32 atoms are held. Its cell has 64 atoms.", "method": "Plane-wave PAW DFT, with a dipole correction, a 3×3 k-mesh and 0.15 eV of Gaussian smearing, from which the energies are extrapolated to none. r²SCAN+rVV10 (cutoff 570 eV) chose the structures. RPBE (420 eV) and PBEsol (420 eV) relaxed those again wherever they give a value, with no wider search. Each of these has its own lattice constant. In the DFT code each final energy had a search for lower electronic states with collinear spins, which doesn't try every magnetic order. There is no spin–orbit, zero-point or thermal term, and no vibrations were calculated. The free atom is in each method's lowest state, which needn't be the real atom's.", "search": "The learned potentials PET-MAD-S v1.6.0 and PET-OMat-S v1.0.0 (with D3) relaxed 200 random, grown and altered starts, and any that split or came within 4.3 Å of its periodic image was dropped. r²SCAN+rVV10 at 450 eV on a 2×2 k-mesh shifted off Γ began to relax 13 of their low structures, and went on with 5, of which 3 had the full settings. A potential also chose some of the relaxations' steps, but every structure here ends on DFT's own forces (at most 0.06 eV/Å, or 0.08 in the other relaxed methods).", "definitions": "A cluster is heaped if an atom sits on top of others, or stands over 1.2 Å above one and clearly further from the slab, so an upright one counts. Any other is called flat, and can be tilted, puckered or even three-dimensional. Either may be a saddle. One under which a bond of the slab has parted counts apart, as reacted. Reactions, alloying and defects weren't searched for. But for their difference, the energies are of the lower of flat and heaped, and a positive binding is a gain.", "known_errors": "This method missed our own marks against measurements. In r²SCAN+rVV10, dimers' binding on metals had a median error of 47% (0.09 eV; always guessing the measured median gives 34%), too strong in 6 of 14, with the right sign in 10 of 11 changes over 0.1 eV. Lone atoms' binding, nearly all on metals, had a median error of 26% (0.53 eV; always guessing the measured median gives 15%), too strong in 21 of 26, with the right sign in 48 of 62 changes over 0.1 eV. Whether the flat cluster of six is the lower gave the observed wetting in 50 of 59 pairs, and wrongly said 'wets' in 9 and 'does not wet' in 0, while guessing that metals alone are wetted gets 50. No nitride, silica or passivated face was among these. A search of twice the effort from another seed, on 25 random pairs of this sort, ended over 0.1 eV lower for 8 of 129 structures and as much higher for 1 (by at most 1.2 eV, or 11% of that one's binding against free atoms). It found 6 forms that the first hadn't, and missed 3. With a denser mesh (and a metal one layer thicker) or a wider sheet, the binding per atom of 12 clusters of four against free atoms moved by at most 0.09 eV (2%). Heaped less flat moved by at most 0.11 eV (10% of its mean size), but for one case whose new search missed the lowest heap, by 2.0 eV.", "doubts": ["Some of these results are doubtful; see the notes after them."], "energies_eV": {"heaped less flat, for the whole cluster (positive if flat is lower)": {"r²SCAN+rVV10": 1.29, "RPBE": 0.97, "PBEsol": 1.27}, "binding per atom, against lone adatoms": {"r²SCAN+rVV10": -0.47, "RPBE": -0.46, "PBEsol": -0.31}, "binding of the last atom, against a lone adatom": {"r²SCAN+rVV10": -0.44, "RPBE": -0.39, "PBEsol": -0.17}, "energy per atom over the bulk metal": {"r²SCAN+rVV10": 0.23, "RPBE": 0.32, "PBEsol": 0.38}, "binding per atom, against free atoms": {"r²SCAN+rVV10": 6.53, "RPBE": 6.06, "PBEsol": 7.32}, "binding against two clusters, of 2 and 2 atoms": {"r²SCAN+rVV10": -0.01, "RPBE": -0.03, "PBEsol": 0.35}}, "agreement_on_the_sign": {"heaped less flat, for the whole cluster (positive if flat is lower)": "all 3 methods agree", "binding per atom, against lone adatoms": "all 3 methods agree"}, "structures_in_r²SCAN+rVV10": {"surface_cell_ang": [[11.1, 0.0], [5.55, 9.62]], "flat": {"shape": "planar", "raised_atoms": 0, "distances_between_neighbours_ang": [2.64, 2.78, 2.78, 2.81, 2.81], "each_atom's_nearest_in_the_slab_ang": ["Pt 2.62, Pt 2.65, Pt 2.69", "Pt 2.45, Pt 2.45, Pt 2.62", "Pt 2.62, Pt 2.65, Pt 2.69", "Pt 2.52, Pt 2.52, Pt 2.55"], "heights_over_the_clean_slab's_highest_atom_but_H_ang": [2.13, 1.9, 2.13, 1.97], "largest_move_of_a_slab_atom_but_H_ang": 0.18, "bader_charge_e": 3.24, "atoms'_Hirshfeld_moments_muB": [0.1, 0.7, 0.1, -0.7], "moment_of_the_cell_muB": -1.2, "work_function_eV": 3.78, "binding_within_the_cluster_lifted_off_and_frozen_eV": 8.97, "binding_of_that_frozen_cluster_to_the_slab_eV": 17.15, "distance_to_its_periodic_image_ang": 7.3, "atoms_from_its_middle_ang": ["Nb 0.67 -1.14 0.10", "Nb -2.13 -1.23 -0.13", "Nb -0.66 1.15 0.10", "Nb 2.12 1.22 -0.06"], "nearest_slab_atoms_ang": ["Pt -1.97 -2.90 -1.93", "Pt -3.49 -0.26 -1.93", "Pt 0.75 2.14 -1.97", "Pt 2.23 -0.42 -1.97", "Pt 3.62 2.09 -1.93", "Pt -0.61 -0.35 -2.08", "Pt -2.05 2.12 -1.90", "Pt 0.81 -2.84 -1.90"]}, "heaped": {"shape": "three-dimensional", "raised_atoms": 1, "distances_between_neighbours_ang": [2.53, 2.53, 2.54, 3.03, 3.03, 3.03], "each_atom's_nearest_in_the_slab_ang": ["Pt 2.52, Pt 2.53, Pt 2.54", "Pt 4.06", "Pt 2.52, Pt 2.53, Pt 2.54", "Pt 2.52, Pt 2.53, Pt 2.53"], "heights_over_the_clean_slab's_highest_atom_but_H_ang": [2.01, 3.84, 2.01, 2.01], "largest_move_of_a_slab_atom_but_H_ang": 0.18, "bader_charge_e": 2.91, "atoms'_Hirshfeld_moments_muB": [0.0, 1.0, 0.0, 0.0], "moment_of_the_cell_muB": 5.8, "work_function_eV": 3.75, "binding_within_the_cluster_lifted_off_and_frozen_eV": 10.14, "binding_of_that_frozen_cluster_to_the_slab_eV": 14.69, "distance_to_its_periodic_image_ang": 8.1, "atoms_from_its_middle_ang": ["Nb 1.52 -0.88 -0.46", "Nb 0.00 0.00 1.37", "Nb 0.00 1.75 -0.46", "Nb -1.52 -0.88 -0.46"], "nearest_slab_atoms_ang": ["Pt -2.89 -1.67 -2.41", "Pt 0.00 3.34 -2.41", "Pt 2.89 -1.67 -2.41", "Pt 0.00 -1.69 -2.32", "Pt -1.46 0.84 -2.32", "Pt 1.46 0.84 -2.32"]}}, "lone_adatom": {"binding_against_the_free_atom_eV": {"r²SCAN+rVV10": 7.01, "RPBE": 6.52, "PBEsol": 7.63}, "in_r²SCAN+rVV10": {"each_atom's_nearest_in_the_slab_ang": ["Pt 2.36, Pt 2.36, Pt 2.36"], "heights_over_the_clean_slab's_highest_atom_but_H_ang": [1.66], "largest_move_of_a_slab_atom_but_H_ang": 0.25, "bader_charge_e": 1.39, "atoms'_Hirshfeld_moments_muB": [0.0], "moment_of_the_cell_muB": 0.0, "work_function_eV": 4.59}}, "free_atom's_unpaired_electrons": {"r²SCAN+rVV10": 5.0, "RPBE": 5.0, "PBEsol": 5.0}, "bulk_metal_cohesive_energy_eV": {"r²SCAN+rVV10": 6.76, "RPBE": 6.39, "PBEsol": 7.7}, "clean_slab_in_r²SCAN+rVV10": {"work_function_eV": 5.83}, "other_runs": "Those of the lone adatom, the clean slab and the other references are in this pair's record of two atoms, and each smaller cluster's in its own.", "notes_on_the_results": {"doubts": ["The program questioned the state or energy of the lone adatom in r²SCAN+rVV10 (unconfirmed_nonmagnetic_state), the flat cluster of 3 in r²SCAN+rVV10 (unconfirmed_state), the flat cluster in r²SCAN+rVV10 (unconfirmed_state), the heaped cluster in r²SCAN+rVV10 (unconfirmed_state), the clean slab in r²SCAN+rVV10 (unconfirmed_nonmagnetic_state) and the free atom in PBEsol (fractionally_occupied_shell)."]}, "run_times": ["search for a cluster's structures on the learned potential PET-MAD-S v1.6.0 (68 atoms): 381 s on 8 vCPUs (AMD EPYC).", "search for a cluster's structures on the learned potential PET-OMat-S v1.0.0 (68 atoms): 219 s on 8 vCPUs (AMD EPYC).", "r²SCAN+rVV10 points of a first look at a cluster (first steps chosen on PET-MAD-S v1.6.0, corrected to them), in the DFT code, 8 runs (68 atoms): 18 to 37 s each on one H100.", "r²SCAN+rVV10 points of a first look at a cluster (first steps chosen on PET-OMat-S v1.0.0, corrected to them), in the DFT code, 5 runs (68 atoms): 16 to 24 s each on one H100.", "r²SCAN+rVV10 points that relax a cluster (first steps chosen on PET-MAD-S v1.6.0, corrected to them), in the DFT code, 3 runs (68 atoms): 19 to 26 s each on one H100.", "r²SCAN+rVV10 points that relax a cluster (first steps chosen on PET-OMat-S v1.0.0, corrected to them), in the DFT code, 2 runs (68 atoms): 14 to 15 s each on one H100.", "r²SCAN+rVV10 points that relax a cluster, with the search for lower states (first steps chosen on PET-MAD-S v1.6.0, corrected to them), in the DFT code (68 atoms): 332 s on one H100.", "r²SCAN+rVV10 points that relax a cluster, with the search for lower states (first steps chosen on PET-OMat-S v1.0.0, corrected to them), in the DFT code, 2 runs (68 atoms): 177 to 179 s each on one H100.", "RPBE points that relax a cluster, with the search for lower states (first steps chosen on PET-MAD-S v1.6.0, corrected to them), in the DFT code (68 atoms): 60 s on one H100.", "PBEsol points that relax a cluster, with the search for lower states (first steps chosen on PET-MAD-S v1.6.0, corrected to them), in the DFT code (68 atoms): 58 s on one H100.", "r²SCAN+rVV10 single points of a cluster lifted off its slab, with the search for lower states, in the DFT code, 2 runs (4 atoms): 25 to 28 s each on one H100.", "RPBE points that relax a cluster, with the search for lower states (first steps chosen on PET-OMat-S v1.0.0, corrected to them), in the DFT code (68 atoms): 40 s on one H100.", "PBEsol points that relax a cluster, with the search for lower states (first steps chosen on PET-OMat-S v1.0.0, corrected to them), in the DFT code (68 atoms): 38 s on one H100."]}